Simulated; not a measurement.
{"reaction": "Co(EtCp)2 + N2H4 → Co(NH2NH)(EtCp) + EtCpH", "what": "Protolysis in the gas: the NH2NH of N2H4 takes the place of EtCp on Co, and that leaves with its H.", "abbreviations": {"EtCpH": "1-ethylcyclopentadiene, C7H10", "EtCp": "ethylcyclopentadienyl, C7H9"}, "about": "One reaction of two uncharged molecules in the gas. The first is a precursor for atomic layer or chemical vapour deposition, a fragment of one or the product of its earlier exchanges, and the other a co-reactant, etchant, by-product or radical that it may meet. Such reactions run where doses overlap, and are only analogues of those on a surface. The reaction was listed by rule, so the same pair may react faster in another way, and its molecules may never have been made. Each is taken as a monomer, though some, such as BH3 and many of Al's, dimerise. Formulas show which atoms are joined, and no multiple bonds.", "method": {"program": "PySCF 2.15.1, in Gaussian basis sets with density fitting. Elements beyond Kr have scalar-relativistic core potentials, and lighter ones no relativity.", "search": "The learned potential OrbMol-v2 searched each molecule's shapes, conformers and spins. It sought the path from random guesses with the bonds half made, and by drawing the free molecules together, and followed each saddle down on both sides. Isomers of one complex are taken to interconvert freely.", "structures": "The lowest few forms of each molecule and the lowest path's saddles were relaxed in ωB97X-D3(BJ), in def2-TZVP with def2-SVP on C and H. So were that path's intermediates, and the reactants' complex and the deepest one where the potential binds them by over 34 kJ/mol, in one whole spin. That functional also gave the harmonic vibrations (by finite differences), the dipoles, the Mayer bond orders and the Hirshfeld charges, whose free atoms are spherical, spin-restricted Hartree–Fock ones.", "energies": "Single points on those structures in def2-TZVPD, with no counterpoise correction. ωB97M-V is the main method, and each molecule has the spin that is lowest in it. Open shells are unrestricted, and so is a singlet saddle, pair's complex or molecule with a partly filled d shell, where ωB97X-D3(BJ) finds that lower. Those states were tested for stability only in that functional, from which the others start. The d⁰ molecules of Cr, Ru and Os were tested too, unless a doubt says otherwise, but are taken as open shells only where all four functionals prefer that by 8 kJ/mol or more, since exact exchange favours it. Other singlet molecules are restricted and untested. r²SCAN has no exact exchange, and usually puts barriers too low. Spin–orbit coupling is left out, but for the levels of free O, OH and halogen atoms, which are from separate first-order PBE0 runs in our DFT code.", "thermal_terms": "Ideal gases at 1 bar, of rigid rotors with unscaled harmonic vibrations, each in one conformer. The entropy of modes under about 100 cm⁻¹ is damped by Grimme's formula. All the methods share these terms.", "rates": "Transition-state theory from the free reactants over each saddle, with Eckart's tunnelling. That is in series with their meeting, as hard spheres 5 Å across, and with the products' parting, by detailed balance with such a meeting (or for a single product, with its falling apart at kT/h). They're forward rates, in the limit of high pressure, with any complex in a steady state. An error of 10 kJ/mol changes one eightfold at 300 °C. The shared entropies' error can be tenfold too, and isn't in the spread."}, "known_errors": ["Against measurements on small molecules, ωB97M-V missed three of our five marks. Its reaction enthalpies are off by 7 kJ/mol on average (8%) in 27 cases with no transition metal, which passed, and by 20 (24%) in 14 with one, which missed. Its 16 rates of abstraction are off threefold on average, which passed. Its 12 other rates are off twentyfold, and their changes between like cases by 106%, which missed. The worst are its only two of transition metals: Ti(NMe2)4 with NH3 is ten million times too slow, for no known reason, and Fe(CO)4 with H2, which changes spin, 20,000 times too fast. Its 20 activation energies are off by 7 kJ/mol (42%), which missed. In that order CCSD(T), which lacks that Ti case, is off by 6%, 16%, elevenfold, eightfold and 21%. Four more cases have no calculated rate. Nearly all the rates are of silanes and germanes, and none is of Mo, W, Ru, Rh or Ir, nor of an exchange between centres, a silylation, an addition to an oxo or a transfer of O.", "In 47 random cases with a rate, most of them small, a separate search from other random starts gave one over ten times higher in 1 (2%), by 300,000 times, and over ten times lower in 2.", "DFT refines only the potential's lowest saddle for a stage, unless that fails. "], "molecules": {"Co(EtCp)2": {"spin": "doublet", "other_spins_over_it_kJ_mol": {"quartet": {"ωB97M-V": 13.8, "PW6B95-D3(BJ)": 22.4, "PBE0-D3(BJ)": 17.1, "r²SCAN-D4": 60.4}}, "reacting_bonds": ["Co–C 2.08 Å, order 0.49; summed over that group's 5 donor atoms, 2.16"], "charges_e": ["Co +0.11"], "dipole_D": 0.55, "symmetry_number": 2}, "N2H4": {"spin": "singlet", "reacting_bonds": ["H–N 1.02 Å, order 0.99"], "dipole_D": 2.04, "symmetry_number": 2}, "Co(NH2NH)(EtCp)": {"spin": "doublet", "other_spins_over_it_kJ_mol": {"quartet": {"ωB97M-V": 16.7, "PW6B95-D3(BJ)": 24.5, "PBE0-D3(BJ)": 17.4, "r²SCAN-D4": 53.9}}, "reacting_bonds": ["Co–N 1.84 Å, order 0.86; summed over that group's 2 donor atoms, 1.42"], "charges_e": ["Co +0.11"], "dipole_D": 3.06, "symmetry_number": 1}, "EtCpH": {"spin": "singlet", "reacting_bonds": ["H–C 1.11 Å, order 0.92"], "dipole_D": 0.76, "symmetry_number": 1}}, "reaction_enthalpy_at_298_K_kJ_mol": {"ωB97M-V": 103.0, "PW6B95-D3(BJ)": 107.8, "PBE0-D3(BJ)": 100.5, "r²SCAN-D4": 101.3, "range": "7.3 kJ/mol, 7% of their mean size", "signs": "agree"}, "of_which_zero_point_kJ_mol": -1.1, "reaction_entropy_at_298_K_J_mol_K": 32.9, "ωB97M-V_reaction_free_energy_at_1_bar_kJ_mol": {"100 °C": 91.0, "200 °C": 88.3, "300 °C": 85.7, "400 °C": 83.2}, "paths": [{"whole_spin": "doublet", "tries": 248, "path": "The lowest found. A lower one may exist.", "stages": [{"saddle_between": "the reactants' complex and the products' complex, by descents on the potential, whose saddle is like this one", "imaginary_mode_cm-1": "551i", "enthalpy_over_the_free_reactants_at_298_K_kJ_mol": {"ωB97M-V": 121.3, "PW6B95-D3(BJ)": 126.7, "PBE0-D3(BJ)": 106.8, "r²SCAN-D4": 92.2, "range": "34.5 kJ/mol, 31% of their mean size", "signs": "agree"}, "of_which_zero_point_kJ_mol": -3.9, "entropy_at_298_K_J_mol_K": -168.1, "parting": ["Co–C 2.19 Å, order 0.41; summed over that group's 5 donor atoms, 0.77", "H–N 1.61 Å, order 0.18"], "forming": ["Co–N 1.89 Å, order 0.77; summed over that group's 2 donor atoms, 0.85", "H–C 1.21 Å, order 0.67"], "charge_on_the_first_reactants_atoms_e": 0.07, "spin_on_them": 1.03, "structure_Å": "Co 0.00 0.00 0.00; C 0.68 -1.49 -3.23; H 0.99 -0.52 -2.80; H 1.48 -1.86 -3.89; H -0.21 -1.31 -3.84; C 0.39 -2.50 -2.11; H 1.29 -2.67 -1.51; H 0.13 -3.47 -2.56; C -0.74 -2.08 -1.20; C -2.08 -1.71 -1.67; H -2.48 -2.12 -2.60; C -2.91 -1.66 -0.44; H -3.98 -1.43 -0.43; C -2.11 -1.79 0.65; H -2.41 -1.71 1.70; C -0.74 -2.05 0.19; H 0.06 -2.45 0.81; C -1.14 1.41 3.13; H -1.58 1.43 4.14; H -1.81 0.83 2.47; H -1.12 2.44 2.76; C 0.26 0.80 3.15; H 0.21 -0.22 3.57; H 0.90 1.38 3.84; C 0.92 0.73 1.80; C 1.67 -0.37 1.29; H 1.86 -1.30 1.83; C 2.18 -0.04 0.00; H 2.78 -0.69 -0.64; C 1.68 1.23 -0.34; H 1.85 1.76 -1.28; C 0.89 1.71 0.77; H 0.40 2.68 0.82; N -2.23 1.63 -0.56; H -1.82 2.13 0.23; H -2.91 1.00 -0.17; N -1.23 0.82 -1.18; H -0.79 1.41 -1.88; H -1.88 -0.53 -1.79"}], "lowest_complexes_found": [{"what": "the products' complex", "enthalpy_over_the_free_reactants_at_298_K_kJ_mol": {"ωB97M-V": 68.2, "PW6B95-D3(BJ)": 73.6, "PBE0-D3(BJ)": 66.6, "r²SCAN-D4": 68.0, "range": "7.0 kJ/mol, 10% of their mean size", "signs": "agree"}, "entropy_at_298_K_J_mol_K": -140.3, "parting": ["Co–C 3.79 Å, order 0.00", "H–N 2.50 Å, order 0.00"], "forming": ["Co–N 1.85 Å, order 0.80; summed over that group's 2 donor atoms, 1.40", "H–C 1.11 Å, order 0.90"], "charge_on_the_first_reactants_atoms_e": -0.05, "spin_on_them": 1.01}]}], "rates": {"°C": [100, 200, 300, 400], "log10_rate_constant_cm3_per_molecule_and_s": {"ωB97M-V": [-32.2, -28.5, -26.1, -24.4], "PW6B95-D3(BJ)": [-32.9, -29.1, -26.6, -24.8], "PBE0-D3(BJ)": [-30.2, -26.9, -24.8, -23.2], "r²SCAN-D4": [-28.2, -25.3, -23.5, -22.1], "range": [4.7, 3.8, 3.1, 2.7]}, "ωB97M-V_log10_chance_per_collision": [-22.8, -19.2, -16.8, -15.1], "ωB97M-V_limited_at_300_°C_by": "a saddle", "ωB97M-V_tunnelling_factor_at_the_highest_saddle": [1.2, 1.1, 1.1, 1.1]}, "run_times": ["search over shapes, conformers and spins, with the learned potential OrbMol-v2 (33 atoms): 531 s on 16 vCPUs (AMD EPYC).", "ωB97X-D3(BJ) relaxations and vibrations, and single points in four functionals, in PySCF, 2 runs (22 to 33 atoms): 11,013 to 18,041 s each on 16 vCPUs (AMD EPYC).", "search over shapes, conformers and spins, with the learned potential OrbMol-v2, 3 runs (6 to 22 atoms): 16 to 158 s each on 4 vCPUs (AMD EPYC).", "ωB97X-D3(BJ) relaxations and vibrations, and single points in four functionals, in PySCF, 2 runs (6 to 17 atoms): 35 to 633 s each on 4 vCPUs (AMD EPYC).", "search for a reaction's path, with the learned potential OrbMol-v2, 2 runs (39 atoms): 3,746 to 5,205 s each on 16 vCPUs (AMD EPYC).", "ωB97X-D3(BJ) saddle search and vibrations, and single points in four functionals, in PySCF (39 atoms): 31,693 s on 16 vCPUs (AMD EPYC).", "ωB97X-D3(BJ) relaxation of a complex, its vibrations, and single points in four functionals, in PySCF (39 atoms): 27,386 s on 16 vCPUs (Intel Xeon)."]}